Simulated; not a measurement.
{"formula": "La2GeSi", "space_group": "Amm2", "property": "plasma frequency and Fermi velocity", "method": {"name": "r²SCAN", "program": "The DFT code and BoltzTraP2 26.3.1", "known_error": "In our tests on 28 metals, its plasma frequencies missed the measured ones by 13% in the median and were mostly too high, most of all in the magnets Fe and FeSn, at 1.7 and 2.6 times the measured."}, "notes": ["BoltzTraP2 interpolated the bands from 441 irreducible k-points. The sums over the Fermi surface are at 300 K, without spin–orbit coupling. The plasma frequency is Drude's, unscreened. All electrons are taken to have one mean free path λ, which isn't calculated. Correlations that make electrons heavier are left out.", "These are the figures of the magnetic order that is given, and can change much with that order."], "caution": "The crystal's structure or ground state is in some doubt; see the notes after the results.", "structure": {"cell": {"a": 4.063, "b": 4.579, "c": 11.381}, "sites": [["La", "2a", 0, 0, 0], ["La", "2b", 0.5, 0, 0.283], ["Ge", "2a", 0, 0, 0.7113], ["Si", "2b", 0.5, 0, 0.5701]], "relaxed_in": "r²SCAN", "starting_structure": "a guess, made by putting other elements into another crystal's structure, and relaxing or resizing it with learned potentials"}, "values": {"plasma_frequency_eV": 2.82, "rms_fermi_velocity_1e5_m_per_s": 4.0, "resistivity_times_mean_free_path_1e-16_ohm_m2": 25.5, "lowest_plasma_frequency_eV": 1.84, "highest_plasma_frequency_eV": 3.89, "resistivity_times_mean_free_path_along_best_axis_1e-16_ohm_m2": 13.9, "resistivity_times_mean_free_path_along_worst_axis_1e-16_ohm_m2": 57.8}, "ground_state": {"method": "r²SCAN", "program": "dft", "energy_above_hull_meV_per_atom": 25, "magnetic_order": "antiferromagnetic"}, "notes_on_the_results": {"notes": ["The plasma frequency is 3.89 eV along a, 2.33 along b and 1.84 along c, with a root mean square of 2.82. On their own k-mesh, these sums have 0.50 states per eV and atom at the Fermi level.", "The resistivity times λ is 13.9 × 10⁻¹⁶ Ω m² along a, 35.2 along b and 57.8 along c, with a harmonic mean of 25.5.", "The remaining notes are on the crystal's structure and ground state.", "Only some starts reach its moments, and DFT often gives such a metal moments that the real one lacks, so this one's may not be real."]}, "run_times": {"this_property": ["r²SCAN single point with band energies, 5 runs (8 atoms, 972 k-points, spin-polarised): from 68 s (bands at 72 k-points) to 2.4 min (bands at 320 k-points) on 16 vCPUs (Intel Xeon), summing to 8.8 min.", "BoltzTraP2, band interpolation and Boltzmann transport, 3 runs (8 atoms, 12 bands): from 4 s (441 irreducible k-points) to 6 s (180 irreducible k-points) on 4 vCPUs (Intel Xeon), summing to 16 s.", "Together these used 2.4 vCPU-hours."]}}